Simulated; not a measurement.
{"material": "amorphous Si₇₀Al₃₀ oxynitride with 17% N", "family": "silicate, aluminate and oxynitride glasses", "design": {"Al": 30, "Mg": 0, "Sr": 0, "La": 0, "Y": 0, "Sc": 0, "Ta": 0, "Ti": 0, "nitrogen": 17}, "nominal_atomic_percent": {"Si": 25.88, "Al": 11.09, "O": 52.32, "N": 10.72}, "method": "One small cell of this glass, which a learned potential quenched from the melt. r²SCAN in the DFT code relaxed the atoms without spin, in a cell whose volume the potential had set, and HSE06 was run on the result. A gap lies between a cell's highest filled and lowest empty levels at Γ, so tail and defect states count. The formation energy is from the elements' crystals and O₂ and N₂ molecules, with no correction. The quench is many orders of magnitude faster than any real melt's, and the glass has no hydrogen or pores, so a deposited film may be denser or lighter. This composition may crystallise, unmix or lose nitrogen when it is really melted.", "check_against_measurements": "None of these values has been checked against measurements.", "atoms_in_the_cell": {"Al": 9, "N": 9, "O": 42, "Si": 21}, "shows_crystalline_order": false, "formation_energy_ev_per_atom": -2.565, "r2scan_gap_ev": 3.903, "hse06_gap_ev": 4.875, "relaxation": {"converged": true, "steps": 6, "energy_change_ev": -0.103, "largest_force_left_ev_per_angstrom": 0.041}, "structure_from_the_learned_potential": {"cubic_cell_side_angstrom": 10.24, "positions_angstrom": {"Al": [[5.681, 3.986, 4.674], [2.877, 3.818, 4.423], [4.626, 2.811, 1.86], [4.5, 8.407, 2.383], [1.971, 4.762, 8.902], [5.582, 7.131, 5.314], [6.218, 4.216, 9.605], [10.006, 8.628, 8.505], [6.249, 9.533, 4.278]], "N": [[8.272, 0.709, 1.016], [0.723, 0.826, 1.989], [3.135, 9.849, 6.265], [4.548, 8.29, 4.299], [5.225, 4.303, 8.075], [3.465, 1.444, 1.281], [5.093, 6.432, 9.669], [2.405, 5.308, 0.497], [9.794, 6.144, 0.746]], "O": [[4.401, 3.792, 3.372], [3.158, 9.292, 1.344], [4.148, 3.723, 5.751], [2.65, 10.05, 3.681], [4.965, 4.244, 0.774], [5.426, 0.606, 5.06], [6.121, 1.978, 2.082], [1.786, 7.791, 4.823], [10.193, 9.401, 10.076], [2.822, 0.254, 9.004], [9.615, 6.481, 5.009], [7.332, 7.434, 0.929], [1.369, 8.625, 7.874], [1.906, 2.586, 3.641], [6.976, 0.731, 8.838], [9.331, 7.06, 8.428], [7.317, 2.992, 10.025], [1.829, 5.105, 4.949], [9.274, 1.753, 8.736], [5.532, 9.544, 7.255], [7.68, 0.557, 3.757], [0.522, 3.765, 1.756], [5.094, 9.736, 9.968], [6.023, 9.55, 2.443], [9.414, 2.473, 3.597], [1.025, 6.231, 2.834], [6.593, 5.654, 4.818], [5.142, 6.806, 6.9], [9.054, 9.67, 7.475], [7.581, 5.557, 9.401], [7.19, 8.014, 4.866], [4.561, 1.719, 7.325], [0.204, 4.704, 8.87], [7.053, 2.981, 4.724], [2.951, 5.959, 8.08], [6.949, 8.236, 8.812], [2.653, 3.346, 8.1], [8.878, 1.593, 6.019], [8.239, 6.372, 2.931], [4.376, 6.754, 1.919], [9.358, 8.667, 2.137], [0.973, 0.947, 7.181]], "Si": [[0.55, 2.447, 2.731], [7.01, 0.682, 2.175], [0.95, 5.339, 1.454], [4.084, 3.26, 7.393], [8.251, 1.944, 4.591], [6.155, 9.623, 8.716], [2.059, 10.026, 7.601], [9.742, 10.021, 1.23], [3.674, 0.176, 0.114], [4.07, 5.73, 0.719], [9.376, 5.783, 9.356], [9.582, 0.932, 7.342], [0.988, 6.394, 4.467], [8.002, 1.587, 9.736], [6.714, 6.983, 9.768], [4.648, 0.39, 6.434], [4.543, 5.912, 8.071], [2.98, 8.918, 4.831], [8.789, 7.201, 1.653], [2.396, 0.431, 2.219], [8.048, 6.6, 4.488]]}}, "structure_relaxed_by_dft": {"cubic_cell_side_angstrom": 10.24, "positions_angstrom": {"Al": [[5.685, 3.97, 4.677], [2.87, 3.795, 4.424], [4.629, 2.817, 1.845], [4.485, 8.412, 2.387], [1.949, 4.737, 8.891], [5.594, 7.137, 5.328], [6.221, 4.237, 9.589], [9.997, 8.63, 8.48], [6.256, 9.536, 4.285]], "N": [[8.277, 0.711, 1.01], [0.727, 0.833, 1.976], [3.124, 9.872, 6.26], [4.552, 8.286, 4.308], [5.209, 4.311, 8.076], [3.483, 1.44, 1.282], [5.097, 6.419, 9.672], [2.407, 5.297, 0.499], [9.799, 6.15, 0.749]], "O": [[4.404, 3.784, 3.371], [3.12, 9.29, 1.325], [4.149, 3.714, 5.744], [2.67, 10.009, 3.655], [4.967, 4.255, 0.774], [5.425, 0.6, 5.065], [6.111, 1.96, 2.076], [1.791, 7.781, 4.841], [10.192, 9.413, 10.05], [2.817, 0.242, 8.995], [9.616, 6.46, 5.027], [7.372, 7.458, 0.899], [1.36, 8.614, 7.84], [1.921, 2.544, 3.632], [6.977, 0.738, 8.845], [9.342, 7.053, 8.434], [7.306, 3.002, 10.033], [1.833, 5.094, 4.943], [9.274, 1.779, 8.742], [5.514, 9.558, 7.27], [7.667, 0.557, 3.756], [0.538, 3.782, 1.797], [5.1, 9.737, 9.981], [6.022, 9.543, 2.459], [9.424, 2.474, 3.598], [1.023, 6.256, 2.834], [6.607, 5.658, 4.837], [5.114, 6.803, 6.892], [9.052, 9.688, 7.469], [7.591, 5.56, 9.396], [7.193, 8.011, 4.886], [4.578, 1.727, 7.336], [0.186, 4.675, 8.888], [7.065, 2.987, 4.719], [2.928, 5.944, 8.077], [6.939, 8.235, 8.802], [2.638, 3.331, 8.077], [8.874, 1.605, 6.029], [8.228, 6.4, 2.935], [4.371, 6.752, 1.936], [9.373, 8.676, 2.133], [0.965, 0.949, 7.197]], "Si": [[0.556, 2.444, 2.732], [7.019, 0.679, 2.167], [0.955, 5.352, 1.458], [4.082, 3.263, 7.395], [8.264, 1.946, 4.592], [6.159, 9.632, 8.722], [2.037, 10.018, 7.597], [9.754, 10.02, 1.208], [3.666, 0.158, 0.106], [4.062, 5.733, 0.722], [9.38, 5.782, 9.362], [9.583, 0.945, 7.353], [1.001, 6.387, 4.463], [8.005, 1.609, 9.735], [6.718, 6.975, 9.755], [4.639, 0.395, 6.441], [4.518, 5.915, 8.075], [2.979, 8.913, 4.849], [8.804, 7.211, 1.656], [2.403, 0.44, 2.219], [8.063, 6.604, 4.494]]}}, "run_times": ["a learned potential's quench at 7 K/ps in LAMMPS, 4 melts to a run, 4 runs (398 to 403 atoms): 4,149 to 4,191 s each on 4 vCPUs (AMD EPYC).", "a learned potential's quench of 6 small cells in LAMMPS (81 atoms): 197 s on 4 vCPUs (AMD EPYC).", "r²SCAN relaxation, 6 runs (79 to 81 atoms): 24 to 99 s each on 16 vCPUs (Intel Xeon).", "r²SCAN single point, 6 runs (79 to 81 atoms): 8 to 15 s each on 16 vCPUs (Intel Xeon).", "HSE06 single point, 6 runs (79 to 81 atoms): 17 to 40 s each on 16 vCPUs (AMD EPYC, Intel Xeon)."]}